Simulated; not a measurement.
{"film": "amorphous InGaZnO₄", "defect": "one Cl in place of an O", "series": "Cl atoms in place of O in amorphous InGaZnO₄, from site to site", "method": "Plane-wave PAW DFT in our DFT code, at the one k-point (¼, ¼, ¼) and at the film's own fixed lattice. r²SCAN found the structures, with the middle of a smooth cutoff at 330 eV in the searches and then at 540 eV. HSE06, DD-PBE0 and HISS are single points at those structures, at 510 eV. DD-PBE0 has 1/ε∞ = 0.276 of exact exchange, by the film's calculated ε∞, and HISS is a double range-separated hybrid. An even number of electrons was relaxed without spin, and then tested for a lower magnetic state in r²SCAN, but not in the hybrids. \"HSE06, relaxed\" is no single point, but has each structure converged again in HSE06. At each charge DFT relaxed starting structures about the site. Where a first round of those gave a form of the wanted sort, with an even number of electrons, a learned potential proposed more. The lowest form of that sort was taken, which needn't be the lowest in the cell. Where hops were searched, it then settled, step by step, into any lower minimum that it reaches with its charge kept, either over less than 0.2 eV or, if that minimum is no hop away, by a way no higher than its lowest hop. The film wasn't annealed about it. At +1 it's the ion Cl⁻ at the chosen O's site, or within 2.5 Å of it. At −1, r²SCAN searched for a form that traps two further electrons on metals, of which one lies within 4.2 Å of that site or of the ion. Where there is none, or the level (+1/−1) lies over the conduction edge, it's a shallow donor as far as this search shows, and any such trap is at most metastable. Its starts had the ion at or beside its site, so that form and level are for an ion that has had no time to diffuse away. Parting into a neutral vacancy and a distant ion is often lower, and is estimated apart, where both were calculated. That adds the vacancy's formation energy to that of the added ion that is its cell's lowest in r²SCAN, with no interaction or barrier. Charge 0 wasn't searched, since all three traps of one electron that we tested gave it to the band in a larger cell. A hop moves the defect by over 1.5 Å, or changes which anions are bonded to each other. It keeps its charge all the way, and in r²SCAN has a barrier back of at least 0.15 eV. Ways on which the charge leaves for a band weren't aimed at, and don't count. A move of under 2.5 Å counts only if the ion both loses a metal and gains one. Changing places with an O was hardly searched. A hop may only cross the void that it's in, and leaving that can take several times as much, so the lowest doesn't show how mobile it is. Its hops were aimed at places between the film's atoms. Most leave its own site vacant, though an O may move in. Those by way of a second vacancy, which may be far lower, weren't searched. A hop's barrier is r²SCAN's highest saddle over the start, with no zero-point energy or correction for images. Where it has several, those within 0.1 eV of that one were tested too, and some lower ones, as where its prefactor is large. Its rate adds the waiting time over any of them that lengthens the wait by a quarter or more in some method. An untested one may still be the slowest. A rate is along that one way, and counts no time in any minimum but the start. A hop's end may fall further. A single hop may be undone, so these aren't the activation energies of diffusion. Climbing-image nudged elastic bands (NEBs) ran towards the likeliest neighbouring minima. A saddle was sought at each hump, and any that converged was relaxed down both sides, until saddles, or NEBs with no hump, joined the two ends, or a few rounds had run. The lowest hops found are given, with each sort of end in turn. Rates are from harmonic transition-state theory with quantum modes and no thermal expansion, times Skodje and Truhlar's tunnelling factor for a parabolic barrier. A prefactor is one saddle's rate divided by exp(−barrier/kT), so it includes the zero-point energy, which the barrier leaves out. Every method's rate has r²SCAN's prefactor, in which any other mode within 15 cm⁻¹ of zero counts as 15. The modes are the whole cell's, at the lower cutoff. Structures and charges are r²SCAN's. A way that was still unjoined after a few rounds of NEBs was dropped, unless those put it under every joined hop, in which case more were run. In, Ga and Zn count as bonded to O, F or N within 2.65, 2.35 and 2.5 Å, and to Cl within 0.35 more. Two anions are bonded within 2.1 Å, or 2.3 with Cl. A metal's count of O leaves out an added O₂. Its bond to O is broken or made if it passes that length by 0.15 Å on both sides.", "film's_making": "The film is modelled by 8 cubic, periodic and stoichiometric cells of 168 atoms, with no surface and no hydrogen of their own. A learned potential cooled each from a melt, at 10 K/ps from 1,900 to 700 K, at no pressure. r²SCAN relaxed the cells to zero pressure, though a cube keeps a shear stress of about 1 GPa, and aged them: it put a vacancy (neutral, and +2) or a proton at each O, or a hydride beside each metal atom, relaxed, undid that and relaxed again, and kept any form that was over 0.04 eV lower with no O–O or metal–metal bond. A wider search can still find lower ones. A sputtered or ALD film isn't made so, and its structure may differ.", "known_errors": "At 14 sites of seven such defects in two compositions, r²SCAN's search was repeated with about twice the starts and paths. Two, of F and Cl in an O's place, found lower starts and hadn't ended. Of the others' 14 lowest barriers, eight stayed within 0.05 eV, and six fell, by 3 to 23%, so a lower hop is often missed. Converged again in cells four times as large, in r²SCAN at the lower cutoff, 13 barriers moved by 0.06 eV (root mean square; 4% of their mean), and one of them by about 20%. Another, which moves 26 atoms, didn't converge there. At the same structures, 94 r²SCAN barriers, none of them O₂'s, differed in VASP by 0.05 eV (root mean square; 4% of their mean), and the oxide ion's by 9%. Against the RPA at the same structures, 131 barriers of F, Cl, N₂ and the oxide ion differed by 8% in r²SCAN, 4% in HSE06, 5% in DD-PBE0 and 14% in HISS (root mean squares, over their mean of 1.3 eV). These defects' prefactors weren't tested, and nor was the harmonic approximation.", "lab_check": "We know of no measured barrier or rate that is surely this defect's, so these values are unchecked.", "cell": {"atoms": "In24 Ga24 Zn24 O96", "side_Å": 12.96, "film's_density_g/cm³": 5.84}, "site": "cell 4, site 130 (Ga2Zn), an O that was chosen at random, apart from its cell's others", "charges": [{"charge": "+1", "start": {"it_is": "a chloride ion", "its_anions": [{"atom": "Cl", "its_metals_(and_how_many_O_each_has)": "Zn at 2.29 Å (4 O), Zn at 2.59 Å (3 O), Zn at 2.59 Å (3 O)", "Bader_charge_e": -0.68}]}, "search": "18 relaxations at neighbouring places, 15 NEBs and 9 saddles, some of which may be the same", "hops": [{"hop": "Cl moves to another place", "its_move_Å": 2.68, "its_metals": {"kept": "Zn", "lost": "Zn2", "gained": "Zn"}, "from_its_site_at_the_start_and_the_end_Å": [1.5, 4.0], "an_O_ends_within_1_Å_of_where_it_was": false, "saddles_on_the_way": 2, "film's_change": {"furthest_move": "Cl by 2.68 Å", "move_over_0.5_Å": "1 Cl, 7 O and 2 Zn", "bonds_broken": "4 Zn–O", "bonds_made": "1 Ga–O and 4 Zn–O"}, "saddle": {"its_unstable_mode_moves_most": "O", "its_anions": [{"atom": "Cl", "its_metals_(and_how_many_O_each_has)": "Zn at 2.44 Å (3 O), Zn at 2.44 Å (4 O), Ga at 2.68 Å (4 O)", "Bader_charge_e": -0.69}], "moving_O's_metals": "Ga at 1.77 Å (4 O), Zn at 1.83 Å (3 O), Zn at 2.50 Å (5 O)", "atoms_within_3.5_Å_of_the_moving_O_xyz": "O 0.00 0.00 0.00; Ga -0.18 1.58 0.77; Zn -1.31 -0.54 -1.14; Zn -1.38 -1.03 1.81; O -1.60 0.98 1.88; O -1.40 -2.27 0.02; O 1.60 -2.11 0.93; O 1.51 2.04 1.35; Cl -0.03 0.13 -3.10; Ga 0.19 -3.15 0.49; Ga 3.04 1.07 0.98; O -0.54 3.32 0.11", "imaginary_wavenumber_cm⁻¹": 81}, "end": {"it_is": "a chloride ion", "its_anions": [{"atom": "Cl", "its_metals_(and_how_many_O_each_has)": "Zn at 2.34 Å (3 O), Zn at 2.48 Å (4 O)", "Bader_charge_e": -0.68}]}, "end_over_the_start_eV": {"r²SCAN": 1.36, "HSE06": 1.45, "DD-PBE0": 1.46, "HISS": 1.55, "HSE06, relaxed": 1.45}, "barrier_eV": {"r²SCAN": 1.67, "HSE06": 1.78, "DD-PBE0": 1.8, "HISS": 1.93, "HSE06, relaxed": 1.78}, "barrier's_range_across_methods": {"eV": 0.27, "percent_of_their_mean": 15}, "zero-point_change_eV": -0.03, "rates": {"100 °C": {"prefactor_THz": 5.7, "log10_of_the_rate_per_second": {"r²SCAN": -9.8, "HSE06": -11.2, "DD-PBE0": -11.5, "HISS": -13.4, "HSE06, relaxed": -11.3}, "range_in_decades": 3.6}, "250 °C": {"prefactor_THz": 4.9, "log10_of_the_rate_per_second": {"r²SCAN": -3.4, "HSE06": -4.4, "DD-PBE0": -4.6, "HISS": -5.9, "HSE06, relaxed": -4.5}, "range_in_decades": 2.6}, "400 °C": {"prefactor_THz": 4.6, "log10_of_the_rate_per_second": {"r²SCAN": 0.2, "HSE06": -0.6, "DD-PBE0": -0.8, "HISS": -1.8, "HSE06, relaxed": -0.7}, "range_in_decades": 2.0}}}], "barriers_of_the_other_hops_that_were_found,_in_r²SCAN_at_the_lower_cutoff_eV": [2.52, 2.83]}], "note_on_the_runs": "A run of rough relaxations has up to four, with the time of all and the steps of the longest.", "run_times": ["rough r²SCAN relaxations of a search, in our DFT code, 5 runs (168 atoms): 557 to 966 s each on 4 vCPUs (AMD EPYC, Intel Xeon).", "rough r²SCAN bands, with their saddles and descents, in our DFT code, 15 runs (168 atoms): 526 to 4,387 s each on 4 vCPUs (AMD EPYC, Intel Xeon).", "r²SCAN saddle search and single point, in our DFT code (168 atoms): 296 s on 8 vCPUs (AMD EPYC).", "single points in HSE06, DD-PBE0, HISS, with the search for lower states, in our DFT code, 2 runs (168 atoms): 41 to 49 s each on one H100.", "HSE06 saddle search and single point, in our DFT code (168 atoms): 35 s on one H100.", "r²SCAN relaxation and single point, in our DFT code (168 atoms): 240 s on 8 vCPUs (Intel Xeon).", "HSE06 relaxation and single point, in our DFT code (168 atoms): 25 s on one H100.", "the whole cell's rough r²SCAN force constants, by finite differences, in our DFT code, 2 runs (168 atoms): 196 to 200 s each on one H100."]}